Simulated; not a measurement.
{"material": "Pm-3m YPd₃(110) on Pca2₁ HfO₂(110)", "family": "metals on semiconductors and insulators", "design": {"substrate": "HfO2 Pca2_1", "film": "YPd3", "fit": 1}, "method": "One abrupt interface between two stoichiometric slabs in vacuum, at 0 K, with the film strained to the substrate. Indices are on the axes of each space group's standard setting. Each crystal was relaxed beforehand in r²SCAN+rVV10 in VASP. The learned potential PET-MAD ranked its faces and endings, and with D3 chose the arrangement, and but for magnetic metals and some other magnets set the film's thinning and inner displacements and each slab's far face, which DFT holds as they are. r²SCAN+rVV10 in our DFT code (PAW, 480 eV, dipole correction) relaxed up to 6 Å on each side of the interface, and the same atoms of each slab alone, for up to three pairs of endings. The values are those of the pair with the highest work of separation less the cost of its two cuts, which is the potential's less what the bare slabs gain in DFT. Band edges are those of the unstrained bulk crystals in HSE06, plus any spin–orbit shift from r²SCAN in VASP, lined up by the atoms' potentials in each slab's middle, and followed to the interface along any field there.", "check_against_measurements": {"summary": "The barriers were compared with published measurements on 249 pairs, whatever face was measured and with a pair's two barriers related by its measured gap, and were 0.45 eV off for electrons and 0.53 for holes (root mean square), with the largest misses on wide gaps. Their differences between two substrates under one metal beat predicting none, though for electrons only narrowly without the gaps of over 5 eV, but those between two metals on one substrate didn't: they were 0.44 eV off against 0.38, though 70% of those measured at 0.2 eV or more had the right sign. The works were compared with those of 62 pairs, mostly from liquid drops on ceramics or glass and then raised by 28% (the median by which the solid metals' calculated surface energies exceed their liquids' measured surface tensions), and were 0.76 J/m² too high on average, most of all on nitrides, SiC and diamond, and their differences were worse than predicting none (1.04 against 0.54 J/m²). The dipole is unchecked. Where two metals' barriers were calculated to differ by 0.65 eV or more, the measured difference was typically a third of that, so a ranking of metals is the calculation's, and may not hold in real contacts. The 25 electron barriers that were calculated at 0.6 eV or less, with 1.5 eV or more for holes, were 0.5 eV too low on average. About a fifth of the library was added after this comparison: most of its magnets, ordered alloys and semimetals, every crystal of over 24 atoms, and those with Pr, Nd or a noble gas. Eleven electron barriers with those metals, seven of them Cr's, were then 0.77 eV off, or 0.43 without Cr on BN, which was 2.2 eV too low. Three more were stopped unfinished.", "properties": {"electron barrier": {"bar": "missed, with an error in a change of substrate of 0.63 eV, against a bar of 0.40 and 1.31 for predicting no change", "least_change_taken_as_resolved": "0.65 eV"}, "hole barrier": {"bar": "missed, with an error in a change of substrate of 0.80 eV, against a bar of 0.40 and 1.71 for predicting no change", "least_change_taken_as_resolved": "0.8 eV"}}, "failed": {"a barrier's change between two metals on one substrate": "an error of 0.44 eV, against a bar of 0.40 and 0.38 for predicting no change", "work of separation": "an error in a change of 1.04 J/m², against a bar of 0.45 and 0.54 for predicting no change"}}, "known_limit": "Against measurements of liquid metals on crystals with a gap, this method's works of separation did worse than predicting no change. They are those of ideal, clean faces, and can be many times the measured ones, above all on diamond, SiC and nitrides.", "warnings": ["Nothing tests how far the two crystals would react in time, or whether this interface could be grown. Other faces, endings or oxygen contents can give very different values."], "caution": "Some of these results are doubtful; see the notes after them.", "substrate": {"formula": "HfO2", "space_group": "Pca2_1", "lattice_lengths_A": [5.223, 5.015, 5.037], "face": "(110)", "cells_in_the_ending": 1, "outer_planes_before_relaxing": "HfO₃, Hf at 0.4 Å, O at 0.9 Å, O at 1.3 Å", "on_the_relaxed_bare_face": "each element's outermost atom lies at a depth of 0.0 Å for O and 0.4 Å for Hf", "hse06_gap_eV": 6.04, "r2scan_rvv10_gap_without_spin_orbit_coupling_eV": 4.95, "spin_orbit_coupling_included": true, "bare_ionisation_energy_eV": 7.11, "bare_electron_affinity_eV": 1.07}, "film": {"formula": "YPd3", "space_group": "Pm-3m", "lattice_lengths_A": [4.083, 4.083, 4.083], "face": "(110)", "cells_in_the_ending": 1, "outer_planes_before_relaxing": "YPd, Pd₂ at 1.4 Å, YPd at 2.9 Å", "on_the_relaxed_bare_face": "each element's outermost atom lies at a depth of 0.0 Å for Y and 0.0 Å for Pd", "note": "The lattice lengths are the unstrained crystal's, and the bare levels the strained film's.", "bare_work_function_eV": 3.34}, "fit": "3 cells of YPd₃(110) on 2 of HfO₂(110), with [1-11] along [1-10], in 72.9 Å² and 168 atoms; the film is strained by +2.4% and +0.7% in the plane and −1.0% along its normal", "values": {"electron_barrier_eV": 1.93, "hole_barrier_eV": 4.12, "work_of_separation_J_per_m2": 1.71, "shortest_distance_across_A": 2.2, "interface_dipole_eV": 0.35}, "standard_errors": {"work_of_separation_J_per_m2": 0.02, "electron_barrier_eV": 0.27, "hole_barrier_eV": 0.27, "interface_dipole_eV": 0.29, "shortest_distance_across_A": 0.03}, "definitions": {"electron_barrier_eV": "The substrate's conduction edge less the Fermi level.", "hole_barrier_eV": "The Fermi level less the substrate's valence edge.", "work_of_separation_J_per_m2": "The energy to part the interface into two relaxed slabs, with the film still strained.", "shortest_distance_across_A": "The shortest distance between an atom of the substrate and one of the film.", "interface_dipole_eV": "How far joining raises the film's levels against the substrate's, from where a common vacuum level puts them.", "standard_errors": "Rough allowances for tied endings, a field in a slab, charge in r²SCAN's bands or a semimetal's gap on the k-mesh. They aren't statistical, and leave out the method's own error."}, "search": ["the learned potential PET-MAD, with D3's dispersion, relaxed 128 placings of 6 pairs of endings, and has a work of separation of 1.89 J/m² for this one", "HfO₂ ends, before relaxing and in one cell of its face, in HfO₃, Hf at 0.4 Å, O at 0.9 Å, O at 1.3 Å", "YPd₃ ends, before relaxing and in one cell of its face, in YPd, Pd₂ at 1.4 Å, YPd at 2.9 Å"], "other_endings": ["in the same DFT with YPd₃ ending in Pd₂, YPd at 1.4 Å, Pd₂ at 2.9 Å, which ranks 0.02 J/m² behind: electron barrier 2.46 eV, hole barrier 3.58 eV, dipole +0.94 eV and work of separation 1.69 J/m², with a bare work function of 4.47 eV for YPd₃ and Pd–O nearest across (its joined cell's furthest atom, of Y, moved 0.70 Å)", "in the same DFT with YPd₃ ending in Pd, YPd at 1.4 Å, Pd₂ at 2.9 Å (the cut goes through a plane of Pd₂, and leaves it partly filled, with Pd), which ranks 0.05 J/m² behind: electron barrier 1.97 eV, hole barrier 4.08 eV, dipole +0.91 eV and work of separation 1.75 J/m², with a bare work function of 3.94 eV for YPd₃ and Y–O nearest across (its joined cell's furthest atom, of Pd, moved 1.90 Å; less sure, for a rearranged joined cell and the start of a reaction or of mixing)", "another pair of endings ties with the first, in this ranking or in the potential's alone, so its values could have come first"], "bonding": "shortest distance across 2.20 Å (Y–O, the film's atom first); contacts within 1.17 times their covalent radii and 0.7 Å of both atoms' shortest: Y–O 6.9 per nm² at 2.20–2.48 Å, Pd–O 1.4 per nm² at 2.27 Å, Pd–Hf 5.5 per nm² at 2.66–3.29 Å", "structure": {"cell_A": [[0.0, 7.24, 0.0], [-10.074, 0.0, 0.0], [0.0, 0.0, 43.2]], "symbols": "O O O Hf Hf O O Hf Hf O O O O O O Hf Hf O O Hf Hf O O O O O O Hf Hf O O Hf Hf O O O O O O Hf Hf O O Hf Hf O O O O O O Hf Hf O O Hf Hf O O O O O O Hf Hf O O Hf Hf O O O O O O Hf Hf O O Hf Hf O O O O O O Hf Hf O O Hf Hf O O O O O O Hf Hf O O Hf Hf O O O O O O Hf Hf O O Hf Hf O O O Pd Pd Y Pd Pd Pd Y Pd Pd Pd Y Pd Pd Pd Y Pd Pd Pd Y Pd Pd Pd Y Pd Pd Pd Y Pd Pd Pd Y Pd Pd Pd Y Pd Pd Pd Y Pd Pd Pd Y Pd Pd Pd Y Pd", "substrate_atoms": 120, "positions_from_the_learned_potential_A": [[-3.82, 3.31, 7.37], [-1.64, 0.47, 7.41], [-1.22, 3.24, 7.55], [-5.0, 4.9, 7.82], [-5.1, 1.58, 7.85], [-4.19, 6.81, 7.9], [-1.77, 5.32, 8.71], [-2.51, 3.36, 9.13], [-2.5, 7.16, 9.15], [-3.76, 1.67, 9.48], [-4.29, 4.51, 9.58], [-1.22, 1.63, 9.59], [-3.78, 6.79, 10.95], [-1.81, 3.94, 11.0], [-1.26, 6.7, 11.09], [-5.02, 1.24, 11.26], [-5.06, 5.04, 11.41], [-4.33, 3.07, 11.86], [-1.82, 1.58, 12.3], [-2.52, 6.87, 12.81], [-2.52, 3.38, 12.94], [-3.78, 5.2, 13.08], [-4.34, 0.69, 13.16], [-1.26, 5.09, 13.19], [-3.78, 3.04, 14.6], [-1.82, 0.19, 14.64], [-1.26, 2.92, 14.71], [-5.03, 4.74, 14.86], [-5.03, 1.25, 14.98], [-4.34, 6.54, 15.49], [-1.82, 5.05, 15.92], [-2.52, 3.11, 16.43], [-2.52, 6.85, 16.56], [-3.78, 1.43, 16.7], [-4.34, 4.16, 16.78], [-1.26, 1.32, 16.81], [-3.78, 6.51, 18.22], [-1.82, 3.67, 18.25], [-1.26, 6.39, 18.33], [-5.03, 0.98, 18.47], [-5.03, 4.72, 18.6], [-4.33, 2.78, 19.12], [-1.79, 1.28, 19.6], [-2.53, 6.56, 20.01], [-2.52, 3.08, 20.15], [-3.79, 4.92, 20.36], [-4.3, 0.42, 20.42], [-1.25, 4.76, 20.46], [-3.75, 2.78, 21.86], [-1.84, 7.04, 21.88], [-1.24, 2.59, 22.0], [-5.06, 4.42, 22.16], [-5.01, 1.04, 22.21], [-4.46, 6.26, 22.78], [-1.78, 4.75, 23.24], [-2.48, 2.79, 23.67], [-2.7, 6.52, 23.7], [-3.76, 1.16, 23.89], [-4.25, 3.75, 24.12], [-1.32, 0.82, 24.1], [-8.86, 3.31, 7.37], [-6.67, 0.47, 7.41], [-6.25, 3.24, 7.55], [-10.04, 4.9, 7.82], [-0.06, 1.58, 7.85], [-9.23, 6.81, 7.9], [-6.81, 5.32, 8.71], [-7.55, 3.36, 9.13], [-7.53, 7.16, 9.15], [-8.8, 1.67, 9.48], [-9.32, 4.51, 9.58], [-6.26, 1.63, 9.59], [-8.82, 6.79, 10.95], [-6.85, 3.94, 11.0], [-6.3, 6.7, 11.09], [-10.05, 1.24, 11.26], [-0.02, 5.04, 11.41], [-9.37, 3.07, 11.86], [-6.86, 1.58, 12.3], [-7.55, 6.87, 12.81], [-7.55, 3.38, 12.94], [-8.81, 5.2, 13.08], [-9.38, 0.69, 13.16], [-6.29, 5.09, 13.19], [-8.81, 3.04, 14.6], [-6.86, 0.19, 14.64], [-6.29, 2.92, 14.71], [-10.07, 4.74, 14.86], [-10.07, 1.25, 14.98], [-9.38, 6.54, 15.49], [-6.86, 5.05, 15.92], [-7.55, 3.11, 16.43], [-7.55, 6.85, 16.56], [-8.81, 1.43, 16.7], [-9.38, 4.16, 16.78], [-6.29, 1.32, 16.81], [-8.81, 6.51, 18.22], [-6.86, 3.67, 18.25], [-6.29, 6.39, 18.33], [-10.07, 0.98, 18.47], [-10.07, 4.72, 18.6], [-9.38, 2.78, 19.12], [-6.85, 1.28, 19.56], [-7.56, 6.58, 20.01], [-7.56, 3.1, 20.13], [-8.82, 4.92, 20.32], [-9.35, 0.4, 20.43], [-6.3, 4.82, 20.48], [-8.83, 2.8, 21.85], [-6.79, 7.17, 21.85], [-6.3, 2.68, 21.89], [-0.02, 4.46, 22.12], [-0.06, 0.89, 22.23], [-9.3, 6.19, 22.76], [-6.8, 4.75, 23.42], [-7.65, 2.78, 23.54], [-7.51, 6.73, 23.64], [-8.8, 1.11, 23.77], [-9.2, 3.91, 24.22], [-6.29, 1.26, 24.06], [-9.02, 7.23, 35.83], [-7.28, 2.5, 35.82], [-6.47, 0.04, 34.61], [-8.15, 4.86, 34.56], [-7.33, 2.43, 33.1], [-8.98, 0.05, 33.1], [-8.15, 4.86, 31.75], [-6.48, 0.04, 31.71], [-8.98, 0.06, 30.33], [-7.33, 2.42, 30.27], [-6.38, 7.22, 28.94], [-8.12, 4.81, 28.92], [-7.3, 2.41, 27.34], [-8.85, 0.01, 27.57], [-8.31, 4.71, 26.16], [-6.52, 7.0, 26.17], [-2.31, 2.4, 35.83], [-0.56, 4.91, 35.82], [-9.83, 2.45, 34.61], [-1.43, 0.04, 34.56], [-0.61, 4.85, 33.1], [-2.27, 2.47, 33.1], [-1.44, 0.04, 31.75], [-9.83, 2.45, 31.71], [-2.3, 2.48, 30.29], [-0.6, 4.86, 30.34], [-9.87, 2.51, 28.84], [-1.44, 0.12, 28.95], [-0.59, 5.07, 27.59], [-2.47, 2.47, 27.44], [-1.03, 0.39, 26.22], [-0.65, 3.14, 25.68], [-5.67, 4.82, 35.83], [-3.92, 0.08, 35.82], [-3.11, 4.86, 34.61], [-4.79, 2.45, 34.56], [-3.97, 0.02, 33.1], [-5.62, 4.88, 33.1], [-4.8, 2.45, 31.75], [-3.12, 4.86, 31.71], [-5.63, 4.81, 30.31], [-3.93, 0.06, 30.29], [-3.16, 4.89, 28.88], [-4.84, 2.41, 28.79], [-3.88, 0.02, 27.32], [-5.62, 4.73, 27.4], [-4.92, 2.24, 25.71], [-2.83, 5.03, 26.03]], "relaxed_positions_A": [[-3.82, 3.31, 7.37], [-1.64, 0.47, 7.41], [-1.22, 3.24, 7.55], [-5.0, 4.9, 7.82], [-5.1, 1.58, 7.85], [-4.19, 6.81, 7.9], [-1.77, 5.32, 8.71], [-2.51, 3.36, 9.13], [-2.5, 7.16, 9.15], [-3.76, 1.67, 9.48], [-4.29, 4.51, 9.58], [-1.22, 1.63, 9.59], [-3.78, 6.79, 10.95], [-1.81, 3.94, 11.0], [-1.26, 6.7, 11.09], [-5.02, 1.24, 11.26], [-5.06, 5.04, 11.41], [-4.33, 3.07, 11.86], [-1.82, 1.58, 12.3], [-2.52, 6.87, 12.81], [-2.52, 3.38, 12.94], [-3.78, 5.2, 13.08], [-4.34, 0.69, 13.16], [-1.26, 5.09, 13.19], [-3.78, 3.04, 14.6], [-1.82, 0.19, 14.64], [-1.26, 2.92, 14.71], [-5.03, 4.74, 14.86], [-5.03, 1.25, 14.98], [-4.34, 6.54, 15.49], [-1.82, 5.05, 15.92], [-2.52, 3.11, 16.43], [-2.52, 6.85, 16.56], [-3.78, 1.43, 16.7], [-4.34, 4.16, 16.78], [-1.26, 1.32, 16.81], [-3.78, 6.51, 18.22], [-1.82, 3.67, 18.25], [-1.26, 6.39, 18.33], [-5.03, 0.98, 18.47], [-5.03, 4.72, 18.6], [-4.34, 2.78, 19.09], [-1.81, 1.28, 19.56], [-2.53, 6.56, 20.03], [-2.52, 3.08, 20.17], [-3.78, 4.91, 20.33], [-4.32, 0.4, 20.4], [-1.24, 4.75, 20.45], [-3.77, 2.76, 21.81], [-1.85, 7.03, 21.86], [-1.26, 2.57, 21.99], [-5.07, 4.41, 22.19], [-5.01, 1.02, 22.22], [-4.46, 6.25, 22.76], [-1.82, 4.74, 23.18], [-2.48, 2.79, 23.68], [-2.71, 6.5, 23.74], [-3.74, 1.14, 23.86], [-4.3, 3.71, 24.07], [-1.3, 0.77, 24.09], [-8.86, 3.31, 7.37], [-6.67, 0.47, 7.41], [-6.25, 3.24, 7.55], [-10.04, 4.9, 7.82], [-0.06, 1.58, 7.85], [-9.23, 6.81, 7.9], [-6.81, 5.32, 8.71], [-7.55, 3.36, 9.13], [-7.53, 7.16, 9.15], [-8.8, 1.67, 9.48], [-9.32, 4.51, 9.58], [-6.26, 1.63, 9.59], [-8.82, 6.79, 10.95], [-6.85, 3.94, 11.0], [-6.3, 6.7, 11.09], [-10.05, 1.24, 11.26], [-0.02, 5.04, 11.41], [-9.37, 3.07, 11.86], [-6.86, 1.58, 12.3], [-7.55, 6.87, 12.81], [-7.55, 3.38, 12.94], [-8.81, 5.2, 13.08], [-9.38, 0.69, 13.16], [-6.29, 5.09, 13.19], [-8.81, 3.04, 14.6], [-6.86, 0.19, 14.64], [-6.29, 2.92, 14.71], [-10.07, 4.74, 14.86], [-10.07, 1.25, 14.98], [-9.38, 6.54, 15.49], [-6.86, 5.05, 15.92], [-7.55, 3.11, 16.43], [-7.55, 6.85, 16.56], [-8.81, 1.43, 16.7], [-9.38, 4.16, 16.78], [-6.29, 1.32, 16.81], [-8.81, 6.51, 18.22], [-6.86, 3.67, 18.25], [-6.29, 6.39, 18.33], [-10.07, 0.98, 18.47], [-10.07, 4.72, 18.6], [-9.38, 2.77, 19.1], [-6.87, 1.29, 19.52], [-7.56, 6.58, 20.03], [-7.56, 3.1, 20.15], [-8.82, 4.92, 20.3], [-9.37, 0.39, 20.42], [-6.3, 4.81, 20.46], [-8.83, 2.81, 21.84], [-6.8, 7.16, 21.84], [-6.31, 2.65, 21.88], [-0.02, 4.45, 22.16], [-0.08, 0.87, 22.25], [-9.3, 6.19, 22.75], [-6.82, 4.75, 23.36], [-7.64, 2.76, 23.56], [-7.51, 6.73, 23.67], [-8.79, 1.11, 23.75], [-9.23, 3.91, 24.19], [-6.27, 1.22, 24.03], [-9.04, 7.23, 35.85], [-7.29, 2.5, 35.85], [-6.49, 0.04, 34.64], [-8.16, 4.87, 34.58], [-7.34, 2.44, 33.13], [-9.0, 0.06, 33.13], [-8.17, 4.87, 31.78], [-6.49, 0.04, 31.73], [-9.0, 0.06, 30.32], [-7.34, 2.42, 30.28], [-6.4, 7.23, 28.97], [-8.14, 4.81, 28.93], [-7.3, 2.39, 27.34], [-8.86, -0.0, 27.56], [-8.35, 4.67, 26.18], [-6.52, 6.96, 26.15], [-2.32, 2.41, 35.85], [-0.58, 4.91, 35.85], [-9.84, 2.45, 34.64], [-1.45, 0.04, 34.58], [-0.62, 4.85, 33.13], [-2.28, 2.47, 33.13], [-1.45, 0.04, 31.78], [-9.85, 2.45, 31.73], [-2.31, 2.48, 30.29], [-0.62, 4.87, 30.34], [-9.87, 2.51, 28.88], [-1.45, 0.12, 28.96], [-0.61, 5.08, 27.61], [-2.48, 2.47, 27.45], [-1.03, 0.42, 26.24], [-0.74, 3.23, 25.65], [-5.68, 4.82, 35.85], [-3.94, 0.09, 35.85], [-3.13, 4.87, 34.64], [-4.81, 2.45, 34.58], [-3.98, 0.02, 33.13], [-5.64, 4.88, 33.13], [-4.81, 2.45, 31.78], [-3.13, 4.87, 31.73], [-5.65, 4.81, 30.31], [-3.95, 0.07, 30.31], [-3.18, 4.89, 28.91], [-4.85, 2.41, 28.81], [-3.9, 0.03, 27.34], [-5.64, 4.72, 27.38], [-4.92, 2.22, 25.75], [-2.88, 5.07, 26.02]], "largest_force_eV_per_A": 0.063}, "notes_on_the_results": {"warnings": ["The joined cell has rearranged, moving an atom of Pd in YPd₃ by 1.3 Å, and another search could end elsewhere."]}, "run_times": ["structure search with the learned potential PET-MAD and D3 (168 atoms): 699 s on 16 vCPUs (AMD EPYC).", "r²SCAN+rVV10 potentials and edges of a bulk crystal in our DFT code (12 atoms): 10 s on 16 vCPUs (Intel Xeon).", "HSE06 band edges of a bulk crystal in our DFT code (12 atoms): 11 s on 16 vCPUs (AMD EPYC).", "r²SCAN+rVV10 relaxation of a slab in our DFT code, 7 runs (48 to 168 atoms): 28 to 574 s each on 16 vCPUs (AMD EPYC, Intel Xeon).", "r²SCAN+rVV10 single point of a slab in our DFT code, 3 runs (168 atoms): 386 to 507 s each on 60 vCPUs (Intel Xeon).", "r²SCAN+rVV10 single point of a slab in our DFT code, 4 runs (48 to 120 atoms): 62 to 341 s each on 16 vCPUs (Intel Xeon)."]}